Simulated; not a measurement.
{"reaction": "Co(CH2CHCH2)(CO)2 + CH3CH2I → Co(CH2CHCH2)(C2H5)I(CO)2", "what": "Oxidative addition in the gas: the metal inserts into the C–I bond of CH3CH2I.", "abbreviations": {"CH2CHCH2": "allyl"}, "about": "One reaction of two uncharged molecules in the gas. The first is a precursor for atomic layer or chemical vapour deposition, a fragment of one or the product of its earlier exchanges, and the other a co-reactant, etchant, by-product or radical that it may meet. Such reactions run where doses overlap, and are only analogues of those on a surface. The reaction was listed by rule, so the same pair may react faster in another way, and its molecules may never have been made. Each is taken as a monomer, though some, such as BH3 and many of Al's, dimerise. Formulas show which atoms are joined, and no multiple bonds.", "method": {"program": "PySCF 2.15.1, in Gaussian basis sets with density fitting. Elements beyond Kr have scalar-relativistic core potentials, and lighter ones no relativity.", "search": "The learned potential OrbMol-v2 searched each molecule's shapes, conformers and spins. It sought the path from random guesses with the bonds half made, and by drawing the free molecules together, and followed each saddle down on both sides. Isomers of one complex are taken to interconvert freely.", "structures": "The lowest few forms of each molecule and the lowest path's saddles were relaxed in ωB97X-D3(BJ), in def2-TZVP with def2-SVP on C and H. So were that path's intermediates, and the reactants' complex and the deepest one where the potential binds them by over 34 kJ/mol, in one whole spin. That functional also gave the harmonic vibrations (by finite differences), the dipoles, the Mayer bond orders and the Hirshfeld charges, whose free atoms are spherical, spin-restricted Hartree–Fock ones.", "energies": "Single points on those structures in def2-TZVPD, with no counterpoise correction. ωB97M-V is the main method, and each molecule has the spin that is lowest in it. Open shells are unrestricted, and so is a singlet saddle, pair's complex or molecule with a partly filled d shell, where ωB97X-D3(BJ) finds that lower. Those states were tested for stability only in that functional, from which the others start. The d⁰ molecules of Cr, Ru and Os were tested too, unless a doubt says otherwise, but are taken as open shells only where all four functionals prefer that by 8 kJ/mol or more, since exact exchange favours it. Other singlet molecules are restricted and untested. r²SCAN has no exact exchange, and usually puts barriers too low. Spin–orbit coupling is left out, but for the levels of free O, OH and halogen atoms, which are from separate first-order PBE0 runs in our DFT code.", "thermal_terms": "Ideal gases at 1 bar, of rigid rotors with unscaled harmonic vibrations, each in one conformer. The entropy of modes under about 100 cm⁻¹ is damped by Grimme's formula. All the methods share these terms.", "rates": "Transition-state theory from the free reactants over each saddle, with Eckart's tunnelling. That is in series with their meeting, as hard spheres 5 Å across, and with the products' parting, by detailed balance with such a meeting (or for a single product, with its falling apart at kT/h). They're forward rates, in the limit of high pressure, with any complex in a steady state. An error of 10 kJ/mol changes one eightfold at 300 °C. The shared entropies' error can be tenfold too, and isn't in the spread."}, "known_errors": ["Against measurements on small molecules, ωB97M-V missed three of our five marks. Its reaction enthalpies are off by 7 kJ/mol on average (8%) in 27 cases with no transition metal, which passed, and by 20 (24%) in 14 with one, which missed. Its 16 rates of abstraction are off threefold on average, which passed. Its 12 other rates are off twentyfold, and their changes between like cases by 106%, which missed. The worst are its only two of transition metals: Ti(NMe2)4 with NH3 is ten million times too slow, for no known reason, and Fe(CO)4 with H2, which changes spin, 20,000 times too fast. Its 20 activation energies are off by 7 kJ/mol (42%), which missed. In that order CCSD(T), which lacks that Ti case, is off by 6%, 16%, elevenfold, eightfold and 21%. Four more cases have no calculated rate. Nearly all the rates are of silanes and germanes, and none is of Mo, W, Ru, Rh or Ir, nor of an exchange between centres, a silylation, an addition to an oxo or a transfer of O.", "In 47 random cases with a rate, most of them small, a separate search from other random starts gave one over ten times higher in 1 (2%), by 300,000 times, and over ten times lower in 2.", "DFT refines only the potential's lowest saddle for a stage, unless that fails. "], "molecules": {"Co(CH2CHCH2)(CO)2": {"spin": "singlet", "charges_e": ["Co -0.01"], "dipole_D": 2.02, "symmetry_number": 1}, "CH3CH2I": {"spin": "singlet", "reacting_bonds": ["C–I 2.13 Å, order 1.03"], "charges_e": ["C -0.08"], "dipole_D": 1.91, "symmetry_number": 1}, "Co(CH2CHCH2)(C2H5)I(CO)2": {"search": "This form is from a further search, which made its ligands change places. It's 25 kJ/mol under the first search's in ωB97M-V, from which the path was sought.", "spin": "singlet", "reacting_bonds": ["Co–C 2.02 Å, order 0.93", "Co–I 2.64 Å, order 0.81"], "charges_e": ["Co +0.04"], "dipole_D": 5.15, "symmetry_number": 1}}, "the_parted_bond_in_the_product": "C–I 4.62 Å, order 0.06", "reaction_enthalpy_at_298_K_kJ_mol": {"ωB97M-V": -48.2, "PW6B95-D3(BJ)": -39.5, "PBE0-D3(BJ)": -39.5, "r²SCAN-D4": -53.0, "range": "13.5 kJ/mol, 30% of their mean size", "signs": "agree"}, "of_which_zero_point_kJ_mol": 8.5, "reaction_entropy_at_298_K_J_mol_K": -193.6, "ωB97M-V_reaction_free_energy_at_1_bar_kJ_mol": {"100 °C": 24.2, "200 °C": 43.6, "300 °C": 62.9, "400 °C": 81.9}, "paths": [{"whole_spin": "singlet", "tries": 176, "path": "The lowest found. A lower one may exist.", "stages": [{"saddle_between": "the reactants' complex and the product, by descents in DFT", "imaginary_mode_cm-1": "408i", "enthalpy_over_the_free_reactants_at_298_K_kJ_mol": {"ωB97M-V": 119.6, "PW6B95-D3(BJ)": 111.8, "PBE0-D3(BJ)": 111.0, "r²SCAN-D4": 86.4, "range": "33.2 kJ/mol, 31% of their mean size", "signs": "agree"}, "of_which_zero_point_kJ_mol": 2.1, "entropy_at_298_K_J_mol_K": -184.9, "parting": ["C–I 2.50 Å, order 0.62"], "forming": ["Co–C 2.55 Å, order 0.33", "Co–I 2.58 Å, order 0.59"], "charge_on_the_first_reactants_atoms_e": -0.04, "structure_Å": "Co 0.00 0.00 0.00; C -0.55 -0.08 -2.00; H 0.20 0.55 -2.50; H -0.76 -1.03 -2.49; C -1.55 0.50 -1.19; H -2.47 -0.04 -0.99; C -1.21 1.63 -0.41; H -1.92 1.96 0.36; H -0.59 2.42 -0.84; C 1.06 -1.41 -0.18; O 1.77 -2.30 -0.34; C 1.31 1.20 0.33; O 2.12 1.97 0.54; C -1.32 -3.12 1.41; H -1.61 -3.12 2.47; H -0.25 -3.37 1.35; H -1.87 -3.93 0.90; C -1.63 -1.82 0.73; H -2.64 -1.43 0.93; H -1.47 -1.89 -0.35; I -0.73 -0.26 2.46"}]}], "rates": {"°C": [100, 200, 300, 400], "log10_rate_constant_cm3_per_molecule_and_s": {"ωB97M-V": [-32.8, -29.2, -26.7, -25.0], "PW6B95-D3(BJ)": [-31.7, -28.3, -26.0, -24.4], "PBE0-D3(BJ)": [-31.6, -28.2, -26.0, -24.3], "r²SCAN-D4": [-28.2, -25.5, -23.7, -22.4], "range": [4.6, 3.7, 3.0, 2.6]}, "ωB97M-V_log10_chance_per_collision": [-23.2, -19.6, -17.2, -15.5], "ωB97M-V_limited_at_300_°C_by": "a saddle", "ωB97M-V_tunnelling_factor_at_the_highest_saddle": [1.1, 1.1, 1.0, 1.0]}, "doubts": ["A single product has to lose its energy in collisions, so at a reactor's low pressure the rate can be far lower, or the product may fall apart in another way.", "Only side-on paths were sought, and none by attack on the carbon's back or by radicals.", "Some of these results are doubtful; see the notes after them."], "notes_on_the_results": {"doubts": ["The product's values are for its lowest isomer, whose new ligands are 165° apart. The path may end in a higher isomer that has them side by side, and no way between the two was sought."]}, "run_times": ["search over shapes, conformers and spins, with the learned potential OrbMol-v2, 3 runs (8 to 21 atoms): 19 to 182 s each on 4 vCPUs (AMD EPYC).", "ωB97X-D3(BJ) relaxations and vibrations, and single points in four functionals, in PySCF (13 atoms): 1,079 s on 8 vCPUs (AMD EPYC).", "ωB97X-D3(BJ) relaxations and vibrations, and single points in four functionals, in PySCF (8 atoms): 100 s on 4 vCPUs (AMD EPYC).", "ωB97X-D3(BJ) relaxations and vibrations, and single points in four functionals, in PySCF, 2 runs (21 atoms): 2,314 to 9,036 s each on 16 vCPUs (AMD EPYC).", "search for a reaction's path, with the learned potential OrbMol-v2, 2 runs (21 atoms): 1,072 to 1,171 s each on 16 vCPUs (AMD EPYC).", "ωB97X-D3(BJ) saddle search and vibrations, and single points in four functionals, in PySCF (21 atoms): 4,678 s on 16 vCPUs (Intel Xeon).", "search for forms with the ligands in other places, with the learned potential OrbMol-v2 (21 atoms): 47 s on 4 vCPUs (Intel Xeon)."]}